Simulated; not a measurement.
{"formula": "FrGaH3", "space_group": "C2/m", "property": "relaxed structure and formation energy", "method": {"name": "r²SCAN", "program": "dft", "known_error": "On compounds other than oxides and halides in our tests, it missed measured formation enthalpies by 0.06 eV per atom and volumes by 1.6% on average."}, "notes": ["The values with spin–orbit coupling rest on a further run, with no atom moved. All the others leave it out.", "The hull is built from a list of measured and predicted phases of these elements, in the same method. Most of those were relaxed by a learned potential and then loosely by DFT, which in a few left the potential's cell as it was.", "The formation energy leaves out zero-point energy, which matters with so much hydrogen.", "A label such as H1 counts that element's sites, in the structure's order.", "The formation energy is relative to bcc Fr (a calculated form, as the solid has never been made), α-Ga and H₂ molecules.", "Nearly all the compounds of Fr from which the hull is built are copies of like elements' compounds, so a missing competing phase is likelier than usual.", "Francium has no stable isotope, so this crystal is radioactive.", "The gap in r²SCAN is typically 20 to 30% too narrow, by our tests."], "values": {"formation_energy_eV_per_atom": -0.266, "energy_above_hull_meV_per_atom": 0, "band_gap_eV": 3.38, "gap_is_direct": false, "least_direct_gap_eV": 3.45, "density_g_per_cm3": 4.73, "volume_Å3_per_atom": 20.76, "magnetic_order": "none", "formation_energy_with_spin_orbit_eV_per_atom": -0.267, "band_gap_with_spin_orbit_eV": 3.38, "least_direct_gap_with_spin_orbit_eV": 3.45, "dimensions_of_bonding": 3, "is_polar": false, "nearest_neighbours_Å": {"Ga–H": 1.61, "Fr–H": 3.12}, "neighbours": {"Fr": "12 H at 3.12 to 3.64 Å [distorted FrH₁₂ anticuboctahedron]", "Ga": "3 H (2 at 1.61 and 1 at 1.62 Å) and 1 Ga at 2.44 Å [GaH₃, with angles of 103 and 107°]", "H1": "1 Ga at 1.62 Å and 4 Fr (2 at 3.24, 1 at 3.33 and 1 at 3.49 Å)", "H2": "1 Ga at 1.61 Å and 4 Fr at 3.12 to 3.64 Å"}, "shortest_distances_of_other_pairs_Å": {"Fr–Ga": 3.7}, "lowest_mixture_of_other_formulas": [{"formula": "FrGaH4", "space_group": "Pnma", "share_of_atoms": 0.6, "formation_energy_eV_per_atom": -0.252, "structure_is_by_analogy": true}, {"formula": "FrGaH2", "space_group": "Pnma", "share_of_atoms": 0.4, "formation_energy_eV_per_atom": -0.285, "structure_is_by_analogy": true}], "energy_above_that_mixture_meV_per_atom": 0}, "structure": {"cell": {"a": 12.854, "b": 6.144, "c": 5.316, "beta": 98.49}, "sites": [["Fr", "4i", 0.1472, 0, 0.2905], ["Ga", "4i", 0.4175, 0, 0.0884], ["H", "4i", 0.3148, 0, 0.8701], ["H", "8j", 0.1016, 0.2895, 0.7449]], "relaxed_in": "r²SCAN", "before_relaxation": {"source": "a guess, made by putting other elements into another crystal's structure, with its cell estimated from like compounds, by learned potentials and a fit to DFT's volumes", "space_group": "P-1", "cell": {"a": 5.72, "b": 5.75, "c": 7.276, "alpha": 113.02, "beta": 91.48, "gamma": 90.34}, "sites": [["Fr", "2i", 0.2333, 0.1365, 0.2763], ["Ga", "2i", 0.3856, 0.4178, 0.8424], ["H", "2i", 0.2148, 0.6211, 0.8063], ["H", "2i", 0.2284, 0.168, 0.8099], ["H", "2i", 0.4437, 0.6743, 0.3488]]}}, "notes_on_the_results": {"notes": ["DFT reaches this structure both by itself and after a learned potential has taken the relaxation's first steps. No distortion of lower symmetry was looked for, except any that an order of spins or orbitals brings, so the crystal may be unstable against one.", "The crystal's relaxation began in space group P-1 with 10 atoms in the primitive cell, and ended within 0.03 Å of the higher symmetry of space group C2/m.", "No other structure of this formula was found to lie lower.", "No moments survive from a start with parallel spins.", "The band gap is indirect, from the zone-boundary point k = (1, 0, 0) to a point near k = (0.6, 0, −0.17). The least direct gap lies at a point near k = (0.68, 0, −0.17). Here k is in the reciprocal axes of the conventional cell."]}, "run_times": {"relaxation_and_ground_state": ["The learned potential PET-MAD, first guess at the structure, which DFT may not use (10 atoms): 19 s on 4 vCPUs (Intel Xeon).", "r²SCAN single point, 3 runs (10 atoms): from 10 s (36 k-points) to 65 s (48 k-points, spin-polarised) on 4 vCPUs (Intel Xeon), summing to 1.9 min.", "r²SCAN relaxation, 5 runs (10 atoms): from 4 s (36 k-points, 2 steps) to 54 s (48 k-points, 20 steps) on 16 vCPUs (AMD EPYC), summing to 1.9 min.", "r²SCAN single point with band energies (10 atoms, 48 k-points, bands at 191 k-points): 5 s on 16 vCPUs (AMD EPYC).", "r²SCAN single point with band energies (10 atoms, 48 k-points, bands at 52 k-points): 20 s on 4 vCPUs (Intel Xeon).", "r²SCAN+SOC single point with band energies (10 atoms, 36 k-points, bands at 14 k-points): 28 s on 16 vCPUs (Intel Xeon).", "Together these used 50 vCPU-minutes."]}}